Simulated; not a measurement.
{"formula": "Pd8In2P", "space_group": "P4/mmm", "property": "Bader charges", "method": {"name": "r²SCAN, with Bader's analysis of the density", "program": "our DFT code", "known_error": "In our tests on over 100 crystals, our DFT code's and VASP's mean charges of an element differed by 0.01 e in the median, and by about 0.3 e at most, in perchlorates, where our DFT code's match a calculation with all the electrons."}, "notes": ["Sites are numbered by element in the order of the structure's list, and are given only where an element's atoms differ by 0.05 e or more.", "A Bader charge is not an oxidation state: in a salt it's usually smaller, and in an alloy it also counts how the atoms share the space.", "Our own script averages the atoms' charges, and gives any maximum of the density on a bond between two like atoms of a non-metal or metalloid to those atoms.", "Electrons between the atoms, as in an electride, count as an atom's unless the density has a maximum there."], "structure": {"cell": {"a": 3.958, "c": 11.005}, "sites": [["Pd", "2e", 0, 0.5, 0.5], ["Pd", "2g", 0, 0, 0.3149], ["Pd", "4i", 0, 0.5, 0.1268], ["In", "2h", 0.5, 0.5, 0.3164], ["P", "1a", 0, 0, 0]], "relaxed_in": "r²SCAN", "starting_structure": "a guess, made by putting other elements into a structure that a learned potential had relaxed, and scaling its cell"}, "values": {"mean_charges_e": {"Pd": -0.22, "In": 0.84, "P": 0.05}, "charges_of_unlike_sites_e": {"Pd1": -0.3, "Pd2": -0.32, "Pd3": -0.13}, "mean_basin_volumes_Å3": {"Pd": 16.3, "In": 14.7, "P": 12.5}}, "ground_state": {"method": "r²SCAN", "program": "our DFT code", "energy_above_hull_meV_per_atom": 6, "magnetic_order": "none"}, "run_times": {"this_property": ["Our DFT code, r²SCAN single point with Bader charges (11 atoms, 486 k-points): 41 s on 4 vCPUs (Intel Xeon)."]}}